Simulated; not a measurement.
{"material": "P6₃/mcm Zr₅Ge₃(0001) on R-3m KYS₂(0001)", "family": "metals on semiconductors and insulators", "design": {"substrate": "KYS2", "film": "Zr5Ge3", "fit": 1}, "method": "One abrupt interface between two stoichiometric slabs in vacuum, at 0 K, with the film strained to the substrate. Indices are on the axes of each space group's standard setting. Each crystal was relaxed beforehand in r²SCAN+rVV10 in VASP. The learned potential PET-MAD ranked its faces and endings, and with D3 chose the arrangement, and but for magnetic metals and some other magnets set the film's thinning and inner displacements and each slab's far face, which DFT holds as they are. r²SCAN+rVV10 in our DFT code (PAW, 480 eV, dipole correction) relaxed up to 6 Å on each side of the interface, and the same atoms of each slab alone, for up to three pairs of endings. The values are those of the pair with the highest work of separation less the cost of its two cuts, which is the potential's less what the bare slabs gain in DFT. Band edges are those of the unstrained bulk crystals in HSE06, plus any spin–orbit shift from r²SCAN in VASP, lined up by the atoms' potentials in each slab's middle, and followed to the interface along any field there.", "check_against_measurements": {"summary": "The barriers were compared with published measurements on 249 pairs, whatever face was measured and with a pair's two barriers related by its measured gap, and were 0.45 eV off for electrons and 0.53 for holes (root mean square), with the largest misses on wide gaps. Their differences between two substrates under one metal beat predicting none, though for electrons only narrowly without the gaps of over 5 eV, but those between two metals on one substrate didn't: they were 0.44 eV off against 0.38, though 70% of those measured at 0.2 eV or more had the right sign. The works were compared with those of 62 pairs, mostly from liquid drops on ceramics or glass and then raised by 28% (the median by which the solid metals' calculated surface energies exceed their liquids' measured surface tensions), and were 0.76 J/m² too high on average, most of all on nitrides, SiC and diamond, and their differences were worse than predicting none (1.04 against 0.54 J/m²). The dipole is unchecked. Where two metals' barriers were calculated to differ by 0.65 eV or more, the measured difference was typically a third of that, so a ranking of metals is the calculation's, and may not hold in real contacts. The 25 electron barriers that were calculated at 0.6 eV or less, with 1.5 eV or more for holes, were 0.5 eV too low on average. About a fifth of the library was added after this comparison: most of its magnets, ordered alloys and semimetals, every crystal of over 24 atoms, and those with Pr, Nd or a noble gas. Eleven electron barriers with those metals, seven of them Cr's, were then 0.77 eV off, or 0.43 without Cr on BN, which was 2.2 eV too low. Three more were stopped unfinished.", "properties": {"electron barrier": {"bar": "missed, with an error in a change of substrate of 0.63 eV, against a bar of 0.40 and 1.31 for predicting no change", "least_change_taken_as_resolved": "0.65 eV"}, "hole barrier": {"bar": "missed, with an error in a change of substrate of 0.80 eV, against a bar of 0.40 and 1.71 for predicting no change", "least_change_taken_as_resolved": "0.8 eV"}}, "failed": {"a barrier's change between two metals on one substrate": "an error of 0.44 eV, against a bar of 0.40 and 0.38 for predicting no change", "work of separation": "an error in a change of 1.04 J/m², against a bar of 0.45 and 0.54 for predicting no change"}}, "known_limit": "Against measurements of liquid metals on crystals with a gap, this method's works of separation did worse than predicting no change. They are those of ideal, clean faces, and can be many times the measured ones, above all on diamond, SiC and nitrides. Our DFT code often warns that a k-mesh, which is shifted off Γ, lacks the crystal's symmetry. For 107 bulk crystals with that warning, the HSE06 gaps were within 0.1 eV of VASP's. Its effect on the slabs is untested.", "warnings": ["Nothing tests how far the two crystals would react in time, or whether this interface could be grown. Other faces, endings or oxygen contents can give very different values."], "caution": "Some of these results are doubtful; see the notes after them.", "substrate": {"formula": "KYS2", "space_group": "R-3m", "lattice_lengths_A": [4.027, 4.027, 21.817], "face": "(0001)", "cells_in_the_ending": 2, "outer_planes_before_relaxing": "K, S₂ at 2.2 Å", "on_the_relaxed_bare_face": "each element's outermost atom lies at a depth of 0.0 Å for K, 1.8 Å for S and 3.3 Å for Y", "hse06_gap_eV": 3.25, "r2scan_rvv10_gap_without_spin_orbit_coupling_eV": 2.68, "spin_orbit_coupling_included": true, "bare_ionisation_energy_eV": 2.45, "bare_electron_affinity_eV": -0.8}, "film": {"formula": "Zr5Ge3", "space_group": "P6_3/mcm", "lattice_lengths_A": [8.062, 8.062, 5.594], "face": "(0001)", "cells_in_the_ending": 1, "outer_planes_before_relaxing": "Zr, Zr₃Ge₃ at 1.4 Å, Zr₂ at 2.8 Å (the cut goes through a plane of Zr₂, and leaves it partly filled, with Zr)", "on_the_relaxed_bare_face": "each element's outermost atom lies at a depth of 0.0 Å for Zr and 1.2 Å for Ge", "note": "The lattice lengths are the unstrained crystal's, and the bare levels the strained film's.", "bare_work_function_eV": 3.09}, "fit": "1 cell of Zr₅Ge₃(0001) on 4 of KYS₂(0001), with [1-210] along [1-210], in 56.2 Å² and 88 atoms; the film is strained by −0.1% and −0.1% in the plane and +0.2% along its normal", "values": {"electron_barrier_eV": 1.36, "hole_barrier_eV": 1.89, "work_of_separation_J_per_m2": 0.96, "shortest_distance_across_A": 2.62, "interface_dipole_eV": 2.54}, "standard_errors": {}, "definitions": {"electron_barrier_eV": "The substrate's conduction edge less the Fermi level.", "hole_barrier_eV": "The Fermi level less the substrate's valence edge.", "work_of_separation_J_per_m2": "The energy to part the interface into two relaxed slabs, with the film still strained.", "shortest_distance_across_A": "The shortest distance between an atom of the substrate and one of the film.", "interface_dipole_eV": "How far joining raises the film's levels against the substrate's, from where a common vacuum level puts them."}, "search": ["the learned potential PET-MAD, with D3's dispersion, relaxed 32 placings of 3 pairs of endings, and has a work of separation of 1.04 J/m² for this one", "KYS₂(0001) is made neutral by a partly filled outer plane, and ends, before relaxing and in 2 cells of its face, in K, S₂ at 2.2 Å", "Zr₅Ge₃ ends, before relaxing and in one cell of its face, in Zr, Zr₃Ge₃ at 1.4 Å, Zr₂ at 2.8 Å (the cut goes through a plane of Zr₂, and leaves it partly filled, with Zr)"], "other_endings": ["in the same DFT with Zr₅Ge₃ ending in Zr₂, Zr₃Ge₃ at 1.4 Å, Zr₂ at 2.8 Å, which ranks 0.14 J/m² behind: electron barrier 0.13 eV, hole barrier 3.12 eV, dipole +3.64 eV and work of separation 0.81 J/m², with a bare work function of 2.96 eV for Zr₅Ge₃ and Zr–S nearest across (its joined cell's furthest atom, of K, moved 0.58 Å; less sure, for a field in a slab)", "in the same DFT with Zr₅Ge₃ ending in Zr₃Ge₃, Zr₂ at 1.4 Å, Zr₃Ge₃ at 2.8 Å, which ranks 0.61 J/m² behind: electron barrier 2.89 eV, hole barrier 0.36 eV, dipole +1.97 eV and work of separation 0.32 J/m², with a bare work function of 4.06 eV for Zr₅Ge₃ and Ge–K nearest across (its joined cell's furthest atom, of K, moved 0.46 Å; less sure, for charge in r²SCAN's own bands)"], "bonding": "shortest distance across 2.62 Å (Zr–S, the film's atom first); contacts within 1.17 times their covalent radii and 0.7 Å of both atoms' shortest: Zr–S 1.8 per nm² at 2.62 Å, Ge–K 5.3 per nm² at 3.43–3.45 Å, Zr–K 12.5 per nm² at 3.56–4.10 Å", "structure": {"cell_A": [[-8.053, 0.0, 0.0], [4.027, -6.974, 0.0], [0.0, 0.0, 50.4]], "symbols": "K S S Y Y S S K K S S Y Y S S K K S S Y Y S S K K S S Y Y S S K K S S Y Y S S K K S S Y Y S S K Zr Zr Zr Zr Ge Ge Ge Zr Zr Zr Zr Zr Ge Ge Ge Zr Zr Zr Zr Zr Ge Ge Ge Zr Zr Zr Zr Zr Ge Ge Ge Zr Zr Zr Zr Zr Ge Ge Ge Zr", "substrate_atoms": 48, "positions_from_the_learned_potential_A": [[-2.04, -3.5, 7.04], [-4.02, -4.64, 8.92], [-2.02, -1.17, 8.88], [0.02, -2.32, 10.36], [-4.05, -2.34, 10.4], [-2.0, -3.48, 11.87], [-0.02, -0.01, 11.87], [-2.01, -1.16, 14.0], [-4.03, -4.65, 14.0], [-4.03, -2.32, 16.15], [0.0, -2.32, 16.15], [-6.04, -3.49, 17.64], [-2.01, -3.49, 17.64], [-2.01, -1.16, 19.12], [-4.03, -4.65, 19.12], [0.0, -2.32, 21.27], [-4.03, -2.32, 21.27], [-2.01, -3.49, 23.44], [2.01, -3.54, 23.41], [-4.02, -4.65, 24.94], [-2.01, -1.17, 24.94], [0.03, -2.31, 26.31], [-4.05, -2.3, 26.31], [-2.02, -3.49, 28.15], [-4.05, -0.02, 7.04], [-6.03, -1.16, 8.92], [-0.01, -4.65, 8.88], [2.03, -5.81, 10.36], [-2.03, -5.82, 10.4], [0.01, -6.96, 11.87], [2.0, -3.5, 11.87], [0.0, -4.65, 14.0], [-6.04, -1.16, 14.0], [-2.01, -5.81, 16.15], [2.01, -5.81, 16.15], [-8.05, -0.0, 17.64], [-4.03, -0.0, 17.64], [-0.0, -4.65, 19.12], [-6.04, -1.16, 19.12], [2.01, -5.81, 21.27], [-2.01, -5.81, 21.27], [0.04, -6.95, 23.41], [3.98, -6.95, 23.41], [-6.04, -1.17, 24.8], [-0.01, -4.65, 24.94], [2.01, -5.81, 26.65], [-2.02, -5.85, 26.31], [-6.04, -1.16, 28.39], [2.02, -5.79, 43.36], [-3.0, -5.2, 41.87], [-3.01, -1.75, 41.87], [-0.01, -3.46, 41.87], [-0.46, -0.71, 42.08], [-0.39, -6.19, 42.08], [-5.17, -3.51, 42.07], [-6.03, -1.15, 40.84], [2.02, -5.8, 40.6], [-0.99, -1.7, 39.25], [-0.97, -5.24, 39.25], [-4.05, -3.48, 39.25], [-3.55, -6.21, 39.26], [-3.6, -0.76, 39.26], [1.14, -3.45, 39.26], [2.02, -5.8, 37.84], [-6.03, -1.15, 37.84], [-3.03, -5.24, 36.44], [-3.02, -1.7, 36.44], [0.04, -3.47, 36.44], [-0.44, -0.77, 36.44], [-0.44, -6.18, 36.44], [-5.13, -3.47, 36.44], [-6.03, -1.15, 35.03], [2.03, -5.8, 35.05], [-0.98, -1.69, 33.63], [-0.98, -5.24, 33.62], [-4.05, -3.47, 33.63], [-3.56, -6.2, 33.63], [-3.59, -0.75, 33.63], [1.14, -3.46, 33.63], [2.03, -5.79, 32.24], [-6.03, -1.15, 32.07], [-3.0, -5.22, 31.06], [-3.02, -1.73, 31.06], [0.02, -3.46, 31.06], [-0.47, -0.72, 30.69], [-0.38, -6.18, 30.69], [-5.15, -3.52, 30.69], [2.03, -5.79, 29.29]], "relaxed_positions_A": [[-2.04, -3.5, 7.04], [-4.02, -4.64, 8.92], [-2.02, -1.17, 8.88], [0.02, -2.32, 10.36], [-4.05, -2.34, 10.4], [-2.0, -3.48, 11.87], [-0.02, -0.01, 11.87], [-2.01, -1.16, 14.0], [-4.03, -4.65, 14.0], [-4.03, -2.32, 16.15], [0.0, -2.32, 16.15], [-6.04, -3.49, 17.64], [-2.01, -3.49, 17.64], [-2.01, -1.16, 19.12], [-4.03, -4.65, 19.12], [0.0, -2.32, 21.27], [-4.03, -2.32, 21.27], [-2.01, -3.49, 23.45], [2.01, -3.54, 23.41], [-4.02, -4.64, 24.94], [-2.01, -1.17, 24.94], [0.04, -2.31, 26.31], [-4.06, -2.3, 26.3], [-2.02, -3.48, 28.14], [-4.05, -0.02, 7.04], [-6.03, -1.16, 8.92], [-0.01, -4.65, 8.88], [2.03, -5.81, 10.36], [-2.03, -5.82, 10.4], [0.01, -6.96, 11.87], [2.0, -3.5, 11.87], [0.0, -4.65, 14.0], [-6.04, -1.16, 14.0], [-2.01, -5.81, 16.15], [2.01, -5.81, 16.15], [-8.05, 0.0, 17.64], [-4.03, 0.0, 17.64], [0.0, -4.65, 19.12], [-6.04, -1.16, 19.12], [2.01, -5.81, 21.27], [-2.01, -5.81, 21.27], [0.05, -6.95, 23.41], [3.98, -6.95, 23.41], [-6.04, -1.16, 24.79], [-0.01, -4.65, 24.94], [2.01, -5.81, 26.65], [-2.02, -5.85, 26.31], [-6.04, -1.15, 28.38], [2.02, -5.78, 43.38], [-2.99, -5.2, 41.9], [-3.0, -1.74, 41.9], [-0.01, -3.46, 41.89], [-0.45, -0.7, 42.1], [-0.38, -6.19, 42.1], [-5.16, -3.51, 42.09], [-6.03, -1.14, 40.86], [2.03, -5.79, 40.62], [-0.98, -1.69, 39.27], [-0.97, -5.24, 39.27], [-4.04, -3.48, 39.27], [-3.55, -6.2, 39.28], [-3.59, -0.76, 39.28], [1.15, -3.44, 39.28], [2.03, -5.79, 37.86], [-6.02, -1.14, 37.86], [-3.02, -5.23, 36.46], [-3.02, -1.7, 36.46], [0.05, -3.47, 36.46], [-0.44, -0.76, 36.46], [-0.44, -6.17, 36.46], [-5.12, -3.47, 36.46], [-6.02, -1.15, 35.05], [2.02, -5.79, 35.05], [-0.99, -1.7, 33.64], [-0.97, -5.26, 33.64], [-4.07, -3.47, 33.63], [-3.56, -6.21, 33.67], [-3.58, -0.76, 33.68], [1.13, -3.45, 33.67], [2.02, -5.79, 32.24], [-6.01, -1.15, 32.07], [-3.01, -5.24, 31.08], [-3.02, -1.72, 31.09], [0.04, -3.47, 31.07], [-0.47, -0.74, 30.71], [-0.4, -6.16, 30.7], [-5.12, -3.52, 30.68], [2.03, -5.81, 29.27]], "largest_force_eV_per_A": 0.03}, "notes_on_the_results": {"warnings": ["KYS₂'s bare levels, and so the dipole, are those of its partly filled plane, and may be far from a real surface's. So may the line-up, where the crystals hardly bond.", "The joined cell has rearranged, moving an atom of K in KYS₂ by 2.3 Å, and another search could end elsewhere."]}, "run_times": ["structure search with the learned potential PET-MAD and D3 (88 atoms): 221 s on 16 vCPUs (AMD EPYC).", "r²SCAN+rVV10 potentials and edges of a bulk crystal in our DFT code (4 atoms): 8 s on 16 vCPUs (Intel Xeon).", "HSE06 band edges of a bulk crystal in our DFT code (4 atoms): 9 s on 16 vCPUs (AMD EPYC).", "r²SCAN+rVV10 relaxation of a slab in our DFT code, 6 runs (40 to 88 atoms): 37 to 285 s each on 16 vCPUs (AMD EPYC, Intel Xeon).", "r²SCAN+rVV10 single point of a slab in our DFT code, 2 runs (88 atoms): 265 to 674 s each on 60 vCPUs (Intel Xeon).", "r²SCAN+rVV10 single point of a slab in our DFT code, 4 runs (40 to 48 atoms): 54 to 88 s each on 16 vCPUs (AMD EPYC, Intel Xeon).", "r²SCAN+rVV10 relaxation of a slab in our DFT code (88 atoms): 757 s on 16 vCPUs (Intel Xeon).", "r²SCAN+rVV10 single point of a slab in our DFT code (88 atoms): 2,206 s on 16 vCPUs (AMD EPYC)."]}